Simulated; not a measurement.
{"formula": "Fr3H2Br", "space_group": "P-3m1", "property": "relaxed structure and formation energy", "method": {"name": "r²SCAN+rVV10", "program": "dft", "known_error": "On compounds with a large volume per atom in our tests, it missed measured formation enthalpies by 0.06 eV per atom and volumes by 1.7% on average."}, "notes": ["A learned potential took the relaxation's first steps, and DFT finished it. No distortion of lower symmetry was looked for, except any that an order of spins or orbitals brings, so the crystal may be unstable against one.", "The values with spin–orbit coupling rest on a further run, with no atom moved. All the others leave it out.", "The hull is built from a list of measured and predicted phases of these elements, in the same method. Most of those were relaxed by a learned potential and then loosely by DFT, which in a few left the potential's cell as it was.", "The formation energy leaves out zero-point energy, which matters with so much hydrogen.", "A label such as Fr1 counts that element's sites, in the structure's order.", "Our list of phases has no other structure of this formula, so none was compared.", "Nearly all the compounds of Fr from which the hull is built are copies of like elements' compounds, so a missing competing phase is likelier than usual.", "Francium has no stable isotope, so this crystal is radioactive.", "The gap in r²SCAN+rVV10 is typically 20 to 30% too narrow, by our tests."], "values": {"formation_energy_eV_per_atom": -0.785, "energy_above_hull_meV_per_atom": 30, "band_gap_eV": 2.62, "gap_is_direct": false, "least_direct_gap_eV": 2.73, "density_g_per_cm3": 5.44, "volume_Å3_per_atom": 38.2, "magnetic_order": "none", "formation_energy_with_spin_orbit_eV_per_atom": -0.788, "band_gap_with_spin_orbit_eV": 2.6, "least_direct_gap_with_spin_orbit_eV": 2.71, "dimensions_of_bonding": 3, "is_polar": false, "nearest_neighbours_Å": {"Fr–H": 3.25, "Fr–Br": 3.62}, "neighbours": {"Fr1": "6 H at 3.25 Å [FrH₆ octahedron, angles 87 to 93°]", "Fr2": "3 H at 3.25 Å and 3 Br at 3.62 Å [FrH₃Br₃ octahedron, angles 82 to 94°]", "H": "6 Fr at 3.25 Å", "Br": "6 Fr at 3.62 Å"}, "lowest_mixture_of_other_formulas": [{"formula": "FrH", "space_group": "Fm-3m", "share_of_atoms": 0.667, "formation_energy_eV_per_atom": -0.226, "structure_is_by_analogy": true}, {"formula": "FrBr", "space_group": "Pm-3m", "share_of_atoms": 0.333, "formation_energy_eV_per_atom": -1.992, "structure_is_by_analogy": true}], "energy_above_that_mixture_meV_per_atom": 30}, "structure": {"cell": {"a": 4.735, "c": 11.801}, "sites": [["Fr", "1a", 0, 0, 0], ["Fr", "2d", "1/3", "2/3", 0.2984], ["H", "2d", "1/3", "2/3", 0.8504], ["Br", "1b", 0, 0, 0.5]], "relaxed_in": "r²SCAN+rVV10", "before_relaxation": {"source": "a guess, made by putting other elements into another crystal's structure, with its cell estimated from like compounds, by learned potentials and a fit to DFT's volumes", "space_group": "P-3m1", "cell": {"a": 4.85, "c": 11.896}, "sites": [["Fr", "1a", 0, 0, 0], ["Fr", "2d", "1/3", "2/3", 0.3018], ["H", "2d", "1/3", "2/3", 0.8503], ["Br", "1b", 0, 0, 0.5]]}}, "notes_on_the_results": {"notes": ["The formation energy is relative to bcc Fr (a calculated form, as the solid has never been made), H₂ molecules and solid Br₂.", "The relaxed crystal is itself among the listed phases, one built by analogy with a form of Cs₃H₂Br.", "No moments survive from a start with parallel spins.", "The band gap is indirect, from M to Γ. The least direct gap lies at Γ."]}, "run_times": {"relaxation_and_ground_state": ["The learned potential PET-MAD, first guess at the structure, which DFT may not use (6 atoms): 13 s on 4 vCPUs (AMD EPYC).", "r²SCAN+rVV10 single point, 2 runs (6 atoms): 20 s (36 k-points) and 64 s (50 k-points, spin-polarised) on 4 vCPUs (Intel Xeon).", "r²SCAN+rVV10 relaxation (6 atoms, 50 k-points, 7 steps): 75 s on 4 vCPUs (Intel Xeon).", "r²SCAN+rVV10 relaxation (6 atoms, 243 k-points, 2 steps): 13 s on 16 vCPUs (Intel Xeon).", "r²SCAN+rVV10 single point with band energies, 2 runs (6 atoms, 50 k-points): 15 s (bands at 52 k-points) and 28 s (bands at 19 k-points) on 4 vCPUs (Intel Xeon).", "r²SCAN+rVV10+SOC single point with band energies (6 atoms, 36 k-points, bands at 6 k-points): 50 s on 4 vCPUs (Intel Xeon).", "Together these used 21 vCPU-minutes."]}}